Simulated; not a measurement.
{"material": "Fm-3m Ca(100) on P4/nmm SnO(001)", "family": "metals on semiconductors and insulators", "design": {"substrate": "SnO", "film": "Ca", "fit": 1}, "method": "One abrupt interface between two stoichiometric slabs in vacuum, at 0 K, with the film strained to the substrate. Indices are on the axes of each space group's standard setting. Each crystal was relaxed beforehand in r²SCAN+rVV10 in VASP. The learned potential PET-MAD ranked its faces and endings, and with D3 chose the arrangement, and but for magnetic metals and some other magnets set the film's thinning and inner displacements and each slab's far face, which DFT holds as they are. r²SCAN+rVV10 in our DFT code (PAW, 480 eV, dipole correction) relaxed up to 6 Å on each side of the interface, and the same atoms of each slab alone, for up to three pairs of endings. The values are those of the pair with the highest work of separation less the cost of its two cuts, which is the potential's less what the bare slabs gain in DFT. Band edges are those of the unstrained bulk crystals in HSE06, plus any spin–orbit shift from r²SCAN in VASP, lined up by the atoms' potentials in each slab's middle, and followed to the interface along any field there.", "check_against_measurements": {"summary": "The barriers were compared with published measurements on 249 pairs, whatever face was measured and with a pair's two barriers related by its measured gap, and were 0.45 eV off for electrons and 0.53 for holes (root mean square), with the largest misses on wide gaps. Their differences between two substrates under one metal beat predicting none, though for electrons only narrowly without the gaps of over 5 eV, but those between two metals on one substrate didn't: they were 0.44 eV off against 0.38, though 70% of those measured at 0.2 eV or more had the right sign. The works were compared with those of 62 pairs, mostly from liquid drops on ceramics or glass and then raised by 28% (the median by which the solid metals' calculated surface energies exceed their liquids' measured surface tensions), and were 0.76 J/m² too high on average, most of all on nitrides, SiC and diamond, and their differences were worse than predicting none (1.04 against 0.54 J/m²). The dipole is unchecked. Where two metals' barriers were calculated to differ by 0.65 eV or more, the measured difference was typically a third of that, so a ranking of metals is the calculation's, and may not hold in real contacts. The 25 electron barriers that were calculated at 0.6 eV or less, with 1.5 eV or more for holes, were 0.5 eV too low on average. About a fifth of the library was added after this comparison: most of its magnets, ordered alloys and semimetals, every crystal of over 24 atoms, and those with Pr, Nd or a noble gas. Eleven electron barriers with those metals, seven of them Cr's, were then 0.77 eV off, or 0.43 without Cr on BN, which was 2.2 eV too low. Three more were stopped unfinished.", "properties": {"electron barrier": {"bar": "missed, with an error in a change of substrate of 0.63 eV, against a bar of 0.40 and 1.31 for predicting no change", "least_change_taken_as_resolved": "0.65 eV"}, "hole barrier": {"bar": "missed, with an error in a change of substrate of 0.80 eV, against a bar of 0.40 and 1.71 for predicting no change", "least_change_taken_as_resolved": "0.8 eV"}}, "failed": {"a barrier's change between two metals on one substrate": "an error of 0.44 eV, against a bar of 0.40 and 0.38 for predicting no change", "work of separation": "an error in a change of 1.04 J/m², against a bar of 0.45 and 0.54 for predicting no change"}}, "known_limit": "Against measurements of liquid metals on crystals with a gap, this method's works of separation did worse than predicting no change. They are those of ideal, clean faces, and can be many times the measured ones, above all on diamond, SiC and nitrides.", "warnings": ["Nothing tests how far the two crystals would react in time, or whether this interface could be grown. Other faces, endings or oxygen contents can give very different values."], "caution": "Some of these results are doubtful; see the notes after them.", "substrate": {"formula": "SnO", "space_group": "P4/nmm", "lattice_lengths_A": [3.797, 3.797, 4.771], "face": "(001)", "cells_in_the_ending": 1, "outer_planes_before_relaxing": "Sn, O₂ at 1.2 Å, Sn at 2.3 Å", "on_the_relaxed_bare_face": "each element's outermost atom lies at a depth of 0.0 Å for Sn and 1.2 Å for O", "hse06_gap_eV": 0.24, "r2scan_rvv10_gap_without_spin_orbit_coupling_eV": -0.01, "spin_orbit_coupling_included": true, "bare_ionisation_energy_eV": 4.37, "bare_electron_affinity_eV": 4.12}, "film": {"formula": "Ca", "space_group": "Fm-3m", "lattice_lengths_A": [5.555, 5.555, 5.555], "face": "(100)", "cells_in_the_ending": 1, "outer_planes_before_relaxing": "Ca, Ca at 2.8 Å", "note": "The lattice lengths are the unstrained crystal's, and the bare levels the strained film's.", "bare_work_function_eV": 2.84}, "fit": "1 cell of Ca(100) on 1 of SnO(001), with [01-1] along [100], in 14.4 Å² and 25 atoms; the film is strained by −3.3% and −3.3% in the plane and +4.7% along its normal", "values": {"electron_barrier_eV": -0.02, "hole_barrier_eV": 0.27, "work_of_separation_J_per_m2": 0.56, "shortest_distance_across_A": 3.64, "interface_dipole_eV": -1.26}, "standard_errors": {"electron_barrier_eV": 0.2, "hole_barrier_eV": 0.2, "interface_dipole_eV": 0.2}, "definitions": {"electron_barrier_eV": "The substrate's conduction edge less the Fermi level.", "hole_barrier_eV": "The Fermi level less the substrate's valence edge.", "work_of_separation_J_per_m2": "The energy to part the interface into two relaxed slabs, with the film still strained.", "shortest_distance_across_A": "The shortest distance between an atom of the substrate and one of the film.", "interface_dipole_eV": "How far joining raises the film's levels against the substrate's, from where a common vacuum level puts them.", "standard_errors": "Rough allowances for tied endings, a field in a slab, charge in r²SCAN's bands or a semimetal's gap on the k-mesh. They aren't statistical, and leave out the method's own error."}, "search": ["the learned potential PET-MAD, with D3's dispersion, relaxed 32 placings, and has a work of separation of 0.86 J/m² for this one", "SnO ends, before relaxing and in one cell of its face, in Sn, O₂ at 1.2 Å, Sn at 2.3 Å"], "other_endings": [], "bonding": "shortest distance across 3.64 Å (Ca–Sn, the film's atom first); contacts within 1.17 times their covalent radii and 0.7 Å of both atoms' shortest: Ca–Sn 13.9 per nm² at 3.64–3.65 Å", "structure": {"cell_A": [[3.797, 0.0, 0.0], [0.0, 3.797, 0.0], [0.0, 0.0, 50.4]], "symbols": "Sn O O Sn Sn O O Sn Sn O O Sn Sn O O Sn Sn O O Sn Ca Ca Ca Ca Ca", "substrate_atoms": 20, "positions_from_the_learned_potential_A": [[3.79, 1.9, 7.46], [3.79, 0.0, 8.63], [1.89, 1.9, 8.63], [1.89, 0.0, 9.78], [0.0, 1.9, 12.37], [0.0, 0.0, 13.52], [1.9, 1.9, 13.52], [1.9, 0.0, 14.67], [0.0, 1.9, 17.14], [0.0, 0.0, 18.29], [1.9, 1.9, 18.29], [1.9, 0.0, 19.44], [0.0, 1.9, 21.91], [0.0, 0.0, 23.06], [1.9, 1.9, 23.06], [1.9, 0.0, 24.22], [0.0, 1.89, 26.69], [0.0, 3.79, 27.88], [1.9, 1.89, 27.88], [1.9, 3.79, 29.0], [3.79, 1.85, 42.94], [1.89, 3.75, 40.13], [3.79, 1.86, 37.26], [1.89, 3.75, 34.36], [3.79, 1.86, 31.54]], "relaxed_positions_A": [[3.79, 1.9, 7.46], [3.79, 0.0, 8.63], [1.89, 1.9, 8.63], [1.89, 0.0, 9.78], [0.0, 1.9, 12.37], [0.0, 0.0, 13.52], [1.9, 1.9, 13.52], [1.9, 0.0, 14.67], [0.0, 1.9, 17.14], [0.0, 0.0, 18.29], [1.9, 1.9, 18.29], [1.9, 0.0, 19.44], [0.0, 1.9, 21.91], [0.0, 0.0, 23.06], [1.9, 1.9, 23.06], [1.9, 0.0, 24.22], [0.0, 1.9, 26.7], [0.0, 3.8, 27.85], [1.9, 1.9, 27.85], [1.9, 3.79, 29.02], [3.79, 1.84, 42.99], [1.89, 3.74, 40.19], [3.79, 1.85, 37.32], [1.89, 3.74, 34.38], [3.79, 1.84, 31.52]], "largest_force_eV_per_A": 0.012}, "notes_on_the_results": {"warnings": ["r²SCAN all but closes SnO's gap, so its edges are less sure.", "The Fermi level has reached r²SCAN's own conduction band, whose carriers hold it back, so the barriers are less sure. The edges are read just behind the relaxed atoms.", "A negative barrier's size isn't reliable, since the edges were corrected after the charge had settled, and the k-mesh misses the band's extremum. It means that there is little or no barrier, and that the other is about the gap."]}, "run_times": ["structure search with the learned potential PET-MAD and D3 (25 atoms): 115 s on 16 vCPUs (AMD EPYC).", "r²SCAN+rVV10 potentials and edges of a bulk crystal in our DFT code (4 atoms): 7 s on 16 vCPUs (Intel Xeon).", "HSE06 band edges of a bulk crystal in our DFT code (4 atoms): 8 s on 16 vCPUs (AMD EPYC).", "r²SCAN+rVV10 relaxation of a slab in our DFT code, 3 runs (5 to 25 atoms): 15 to 40 s each on 16 vCPUs (AMD EPYC).", "r²SCAN+rVV10 single point of a slab in our DFT code, 3 runs (5 to 25 atoms): 12 to 58 s each on 16 vCPUs (AMD EPYC, Intel Xeon)."]}